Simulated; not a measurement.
{"series": "On fluorides and fluorinated surfaces, a metal atom takes 1 CH₃CN", "what_changes": "the surface", "about": "These values are gathered from the members' own records, and the series may have further members that aren't given here. A pair of members is compared in the methods that have both. The methods disagree on it if two put it in opposite orders, each by more than any stated margin, and it's otherwise too close to tell if one is within that margin. Signs are counted likewise. A percentage is null where the mean size is within the margin. Agreement between methods doesn't show that they're right.", "quantities": [{"quantity": "the energy to take up the last ligand, in eV", "methods_and_checks": ["A model of a step in thermal atomic layer etching. Materials and reagents are varied systematically, so this pair needn't be a known or workable etch. Each value is the energy of its equation's right side less the left, so a large positive one is a very unfavourable step. What isn't in square brackets is a gas. Each gas is the one written molecule, though some would condense or form dimers, as those of Al and Ga do strongly. Plane-wave PAW DFT, with no zero-point terms. Learned potentials proposed the structures, r²SCAN+rVV10 converged them, and any other method is a single point on those. RPBE has no dispersion term, so can put a state that dispersion binds, as it does a large adsorbed molecule, far too high. This sort of step hasn't been checked against measurements on surfaces. With two or more ligands on the atom, one search alone can miss a far lower form. "], "members": [{"member": "GaF₃(01-12) at its fivefold site", "note": "[surface] + CH₃CN → [Ga with 1 CH₃CN].", "r²SCAN+rVV10": -1.9, "HSE06-D3(BJ)": -1.75, "rev-vdW-DF2": -1.65, "RPBE": -0.96, "ωB97M-V": -1.83}, {"member": "HfF₄(100)", "note": "[surface] + CH₃CN → [Hf with 1 CH₃CN].", "r²SCAN+rVV10": -1.72, "HSE06-D3(BJ)": -1.62, "rev-vdW-DF2": -1.49, "RPBE": -0.69, "ωB97M-V": -1.72}, {"member": "InF₃(01-12)", "note": "[surface] + CH₃CN → [In with 1 CH₃CN]. With 1 CH₃CN, 1 of the surface's own F has gone to a new site, and that state's energy includes this, on which the methods can differ much.", "r²SCAN+rVV10": -0.88, "HSE06-D3(BJ)": -0.83, "rev-vdW-DF2": -0.8, "RPBE": -0.31, "ωB97M-V": -0.82}, {"member": "LaF₃(0001)", "note": "[surface] + CH₃CN → [La with 1 CH₃CN].", "r²SCAN+rVV10": -0.67, "HSE06-D3(BJ)": -0.67, "rev-vdW-DF2": -0.57, "RPBE": -0.01, "ωB97M-V": -0.67}, {"member": "LiF(100)", "note": "[surface] + CH₃CN → [Li with 1 CH₃CN].", "r²SCAN+rVV10": -0.34, "HSE06-D3(BJ)": -0.41, "rev-vdW-DF2": -0.26, "RPBE": 0.12, "ωB97M-V": -0.32}, {"member": "MgF₂(110)", "note": "[surface] + CH₃CN → [Mg with 1 CH₃CN].", "r²SCAN+rVV10": -1.26, "HSE06-D3(BJ)": -1.21, "rev-vdW-DF2": -1.12, "RPBE": -0.6, "ωB97M-V": -1.22}, {"member": "ScF₃(100) at its fivefold site", "note": "[surface] + CH₃CN → [Sc with 1 CH₃CN]. Its own record lists a doubt.", "r²SCAN+rVV10": -1.55, "HSE06-D3(BJ)": -1.51, "rev-vdW-DF2": -1.39, "RPBE": -0.88, "ωB97M-V": -1.57}, {"member": "SnF₄(001)", "note": "[surface] + CH₃CN → [Sn with 1 CH₃CN].", "r²SCAN+rVV10": -1.05, "HSE06-D3(BJ)": -0.81, "rev-vdW-DF2": -1.14, "RPBE": -0.7, "ωB97M-V": -0.97}, {"member": "ZnF₂(110)", "note": "[surface] + CH₃CN → [Zn with 1 CH₃CN].", "r²SCAN+rVV10": -1.35, "HSE06-D3(BJ)": -1.2, "rev-vdW-DF2": -1.15, "RPBE": -0.52, "ωB97M-V": -1.25}, {"member": "fluorinated monoclinic HfO₂(-111), with 18.3 F per nm²", "note": "[surface] + CH₃CN → [Hf with 1 CH₃CN]. It starts from a rebuilt surface, 1.19 eV below the prepared one in r²SCAN+rVV10, in which the Hf atom has already come out onto the surface, 6.3 Å from its site, and has 6 F as neighbours. An O and an F have also traded sites 8 Å from that atom, which gives 0.2 eV of that gain. With 1 CH₃CN, 1 of the surface's own O has changed site. That state's energy includes this, on which the methods can differ much. The whole face can rebuild to a lower form. Its own record lists a doubt.", "r²SCAN+rVV10": -1.79, "HSE06-D3(BJ)": -1.65, "rev-vdW-DF2": -1.41, "RPBE": -0.15, "ωB97M-V": -1.76}, {"member": "fluorinated monoclinic ZrO₂(-111), with 18.0 F per nm²", "note": "[surface] + CH₃CN → [Zr with 1 CH₃CN]. It starts from a rebuilt surface, 0.85 eV below the prepared one in r²SCAN+rVV10, in which the Zr atom has already come out onto the surface, 6.4 Å from its site, and has 6 F as neighbours. An O and an F have also traded sites 8 Å from that atom, which gives 0.2 eV of that gain. With 1 CH₃CN, 1 of the surface's own O has changed site. That state's energy includes this, on which the methods can differ much. The whole face can rebuild to a lower form. Its own record lists a doubt.", "r²SCAN+rVV10": -1.66, "HSE06-D3(BJ)": -1.65, "rev-vdW-DF2": -1.36, "RPBE": -0.12, "ωB97M-V": -1.71}, {"member": "fluorinated rutile SnO₂(110), with 9.3 F per nm²", "note": "One of its states wasn't found as a sound minimum, though it may have one."}, {"member": "fluorinated wurtzite ZnO(10-10), with 11.9 F per nm²", "note": "[surface] + CH₃CN → [Zn with 1 CH₃CN]. With 1 CH₃CN, 1 of the surface's own O has changed site. That state's energy includes this, on which the methods can differ much. The whole face can rebuild to a lower form.", "r²SCAN+rVV10": -1.37, "HSE06-D3(BJ)": -1.35, "rev-vdW-DF2": -1.29, "RPBE": -1.0, "ωB97M-V": -1.4}, {"member": "fluorinated α-Al₂O₃(0001), with 10.2 F per nm²", "note": "[surface] + CH₃CN → [Al with 1 CH₃CN]. It starts from a rebuilt surface, 0.97 eV below the prepared one in r²SCAN+rVV10, in which the Al atom has moved 5.5 Å and has 3 F and 3 O as neighbours. With 1 CH₃CN, 1 of the surface's own F has gone to a new site, and that state's energy includes this, on which the methods can differ much. Its own record lists a doubt.", "r²SCAN+rVV10": -1.87, "HSE06-D3(BJ)": -1.89, "rev-vdW-DF2": -1.75, "RPBE": -1.26, "ωB97M-V": -1.79}, {"member": "fluorinated α-Al₂O₃(0001), with 15.3 F per nm²", "note": "[surface] + CH₃CN → [Al with 1 CH₃CN]. With 1 CH₃CN, the Al atom has moved 2.1 Å from its site, and is already partly removed. In r²SCAN+rVV10 the last CH₃CN's uptake costs energy. Only forms that hold it on this Al atom were counted, so that state may be a forced one, whose energy includes the cost of opening the site, or a lower form was missed. The bonds that tie the atom to the surface fall from 6 to 2. By a learned potential, the surface with 1 CH₃CN on its Al atom is metastable by about 1.3 eV. Its own record lists a doubt.", "r²SCAN+rVV10": 1.13, "HSE06-D3(BJ)": 1.1, "rev-vdW-DF2": 0.87, "RPBE": 0.88, "ωB97M-V": 1.08}, {"member": "fluorinated β-Ga₂O₃(010), with 11.6 F per nm²", "note": "[surface] + CH₃CN → [Ga with 1 CH₃CN]. The whole face can rebuild to a lower form.", "r²SCAN+rVV10": -1.55, "HSE06-D3(BJ)": -1.5, "rev-vdW-DF2": -1.35, "RPBE": -0.73, "ωB97M-V": -1.48}, {"member": "α-AlF₃(01-12) at its fivefold site", "note": "[surface] + CH₃CN → [Al with 1 CH₃CN].", "r²SCAN+rVV10": -1.99, "HSE06-D3(BJ)": -1.87, "rev-vdW-DF2": -1.78, "RPBE": -1.14, "ωB97M-V": -1.92}, {"member": "α-AlF₃(01-12) at its sixfold site", "note": "[surface] + CH₃CN → [Al with 1 CH₃CN]. With 1 CH₃CN, 1 of the surface's own F has gone to a new site, and that state's energy includes this, on which the methods can differ much. By a learned potential, the surface with 1 CH₃CN on its Al atom is metastable by about 0.3 eV.", "r²SCAN+rVV10": -1.68, "HSE06-D3(BJ)": -1.53, "rev-vdW-DF2": -1.47, "RPBE": -0.75, "ωB97M-V": -1.59}, {"member": "α-AlF₃(01-12) with one added AlF₃ unit", "note": "[surface] + CH₃CN → [Al with 1 CH₃CN]. By a learned potential, the surface with 1 CH₃CN on its Al atom is metastable by about 0.8 eV.", "r²SCAN+rVV10": -1.15, "HSE06-D3(BJ)": -1.07, "rev-vdW-DF2": -1.13, "RPBE": -0.63, "ωB97M-V": -1.1}, {"member": "β-ZrF₄(100)", "note": "[surface] + CH₃CN → [Zr with 1 CH₃CN].", "r²SCAN+rVV10": -1.58, "HSE06-D3(BJ)": -1.49, "rev-vdW-DF2": -1.36, "RPBE": -0.56, "ωB97M-V": -1.57}, {"member": "β-ZrF₄(100) with one added ZrF₄ unit", "note": "[surface] + CH₃CN → [Zr with 1 CH₃CN]. It starts from a rebuilt surface, 0.06 eV below the prepared one in r²SCAN+rVV10, in which the Zr atom has 6 F as neighbours. HSE06-D3(BJ), rev-vdW-DF2 and above all RPBE put the prepared surface below the rebuilt one, which shifts their values wherever only one side is rebuilt. With 1 CH₃CN, 1 of the surface's own F has gone to a new site, and that state's energy includes this, on which the methods can differ much.", "r²SCAN+rVV10": -1.38, "HSE06-D3(BJ)": -1.58, "rev-vdW-DF2": -1.54, "RPBE": -1.66, "ωB97M-V": -1.37}], "agreement": {"margin": 0.03, "all methods but RPBE": {"on_each_member's_sign": {"agree": 20, "disagree": 0}, "on_each_pair's_order": {"agree": 154, "disagree": 11, "too_close_to_tell": 25}}, "all methods": {"on_each_member's_sign": {"agree": 18, "disagree": 1, "too_close_to_tell": 1}, "on_each_pair's_order": {"agree": 124, "disagree": 52, "too_close_to_tell": 14}}, "HSE06-D3(BJ) against r²SCAN+rVV10": {"on_each_member's_sign": {"agree": 20, "disagree": 0}, "on_each_pair's_order": {"agree": 170, "disagree": 4, "too_close_to_tell": 16}, "mean_difference": 0.056, "mean_absolute_difference_as_percent_of_the_mean_size": 6.3, "mean_absolute_difference_in_changes_between_members_as_percent_of_their_mean_size": 15.4}, "rev-vdW-DF2 against r²SCAN+rVV10": {"on_each_member's_sign": {"agree": 20, "disagree": 0}, "on_each_pair's_order": {"agree": 161, "disagree": 9, "too_close_to_tell": 20}, "mean_difference": 0.124, "mean_absolute_difference_as_percent_of_the_mean_size": 12.5, "mean_absolute_difference_in_changes_between_members_as_percent_of_their_mean_size": 24.3}, "ωB97M-V against r²SCAN+rVV10": {"on_each_member's_sign": {"agree": 20, "disagree": 0}, "on_each_pair's_order": {"agree": 177, "disagree": 0, "too_close_to_tell": 13}, "mean_difference": 0.0315, "mean_absolute_difference_as_percent_of_the_mean_size": 3.3, "mean_absolute_difference_in_changes_between_members_as_percent_of_their_mean_size": 7.8}, "RPBE against r²SCAN+rVV10": {"on_each_member's_sign": {"agree": 18, "disagree": 1, "too_close_to_tell": 1}, "on_each_pair's_order": {"agree": 128, "disagree": 49, "too_close_to_tell": 13}, "mean_difference": 0.697, "mean_absolute_difference_as_percent_of_the_mean_size": 53.8, "mean_absolute_difference_in_changes_between_members_as_percent_of_their_mean_size": 74.1}}}, {"quantity": "the energy for the atom to leave with its ligands, in eV", "methods_and_checks": ["A model of a step in thermal atomic layer etching. Materials and reagents are varied systematically, so this pair needn't be a known or workable etch. Each value is the energy of its equation's right side less the left, so a large positive one is a very unfavourable step. What isn't in square brackets is a gas. Each gas is the one written molecule, though some would condense or form dimers, as those of Al and Ga do strongly. Plane-wave PAW DFT, with no zero-point terms. Learned potentials proposed the structures, r²SCAN+rVV10 converged them, and any other method is a single point on those. RPBE has no dispersion term, so can put a state that dispersion binds, as it does a large adsorbed molecule, far too high. This sort of step hasn't been checked against measurements on surfaces. With two or more ligands on the atom, one search alone can miss a far lower form. "], "members": [{"member": "GaF₃(01-12) at its fivefold site", "note": "[Ga with 1 CH₃CN] → [vacancy] + GaF₃(CH₃CN). In r²SCAN+rVV10 the vacancy can heal by 1.1 eV.", "r²SCAN+rVV10": 5.39, "HSE06-D3(BJ)": 4.78, "rev-vdW-DF2": 4.29, "RPBE": 2.37, "ωB97M-V": 5.18}, {"member": "HfF₄(100)", "note": "[Hf with 1 CH₃CN] → [vacancy] + HfF₄(CH₃CN).", "r²SCAN+rVV10": 4.51, "HSE06-D3(BJ)": 4.06, "rev-vdW-DF2": 3.44, "RPBE": 1.0, "ωB97M-V": 4.57}, {"member": "InF₃(01-12)", "note": "[In with 1 CH₃CN] → [vacancy] + InF₃(CH₃CN). With 1 CH₃CN, 1 of the surface's own F has gone to a new site, and that state's energy includes this, on which the methods can differ much.", "r²SCAN+rVV10": 4.54, "HSE06-D3(BJ)": 4.11, "rev-vdW-DF2": 3.61, "RPBE": 1.97, "ωB97M-V": 4.34}, {"member": "LaF₃(0001)", "note": "[La with 1 CH₃CN] → [vacancy] + LaF₃(CH₃CN).", "r²SCAN+rVV10": 6.09, "HSE06-D3(BJ)": 5.63, "rev-vdW-DF2": 5.03, "RPBE": 2.33, "ωB97M-V": 6.25}, {"member": "LiF(100)", "note": "[Li with 1 CH₃CN] → [vacancy] + LiF(CH₃CN).", "r²SCAN+rVV10": 3.7, "HSE06-D3(BJ)": 3.76, "rev-vdW-DF2": 3.22, "RPBE": 2.32, "ωB97M-V": 3.56}, {"member": "MgF₂(110)", "note": "[Mg with 1 CH₃CN] → [vacancy] + MgF₂(CH₃CN). In r²SCAN+rVV10 the vacancy can heal by 1.0 eV.", "r²SCAN+rVV10": 6.38, "HSE06-D3(BJ)": 6.1, "rev-vdW-DF2": 5.55, "RPBE": 4.1, "ωB97M-V": 6.14}, {"member": "ScF₃(100) at its fivefold site", "note": "[Sc with 1 CH₃CN] → [vacancy] + ScF₃(CH₃CN). In r²SCAN+rVV10 the vacancy can heal by 0.5 eV. Its own record lists a doubt.", "r²SCAN+rVV10": 5.29, "HSE06-D3(BJ)": 5.77, "rev-vdW-DF2": 4.93, "RPBE": 4.41, "ωB97M-V": 5.39}, {"member": "SnF₄(001)", "note": "[Sn with 1 CH₃CN] → [vacancy] + SnF₄(CH₃CN).", "r²SCAN+rVV10": 4.74, "HSE06-D3(BJ)": 4.07, "rev-vdW-DF2": 3.7, "RPBE": 1.7, "ωB97M-V": 4.47}, {"member": "ZnF₂(110)", "note": "[Zn with 1 CH₃CN] → [vacancy] + ZnF₂(CH₃CN). In r²SCAN+rVV10 the vacancy can heal by 0.7 eV.", "r²SCAN+rVV10": 4.68, "HSE06-D3(BJ)": 4.14, "rev-vdW-DF2": 3.7, "RPBE": 1.95, "ωB97M-V": 4.46}, {"member": "fluorinated monoclinic HfO₂(-111), with 18.3 F per nm²", "note": "[Hf with 1 CH₃CN] → [vacancy] + HfF₄(CH₃CN). It starts from a rebuilt surface, 1.19 eV below the prepared one in r²SCAN+rVV10, in which the Hf atom has already come out onto the surface, 6.3 Å from its site, and has 6 F as neighbours. An O and an F have also traded sites 8 Å from that atom, which gives 0.2 eV of that gain. With 1 CH₃CN, 1 of the surface's own O has changed site. That state's energy includes this, on which the methods can differ much. The whole face can rebuild to a lower form. Its own record lists a doubt.", "r²SCAN+rVV10": 3.71, "HSE06-D3(BJ)": 3.45, "rev-vdW-DF2": 2.86, "RPBE": 0.67, "ωB97M-V": 3.79}, {"member": "fluorinated monoclinic ZrO₂(-111), with 18.0 F per nm²", "note": "[Zr with 1 CH₃CN] → [vacancy] + ZrF₄(CH₃CN). It starts from a rebuilt surface, 0.85 eV below the prepared one in r²SCAN+rVV10, in which the Zr atom has already come out onto the surface, 6.4 Å from its site, and has 6 F as neighbours. An O and an F have also traded sites 8 Å from that atom, which gives 0.2 eV of that gain. With 1 CH₃CN, 1 of the surface's own O has changed site. That state's energy includes this, on which the methods can differ much. The whole face can rebuild to a lower form. Its own record lists a doubt.", "r²SCAN+rVV10": 3.5, "HSE06-D3(BJ)": 3.36, "rev-vdW-DF2": 2.75, "RPBE": 0.55, "ωB97M-V": 3.62}, {"member": "fluorinated rutile SnO₂(110), with 9.3 F per nm²", "note": "One of its states wasn't found as a sound minimum, though it may have one."}, {"member": "fluorinated wurtzite ZnO(10-10), with 11.9 F per nm²", "note": "[Zn with 1 CH₃CN] → [vacancy] + ZnF₂(CH₃CN). With 1 CH₃CN, 1 of the surface's own O has changed site. That state's energy includes this, on which the methods can differ much. Around the vacancy, 1 of the surface's own O has changed site. That state's energy includes this, on which the methods can differ much. The whole face can rebuild to a lower form.", "r²SCAN+rVV10": 3.44, "HSE06-D3(BJ)": 3.3, "rev-vdW-DF2": 2.95, "RPBE": 2.02, "ωB97M-V": 3.43}, {"member": "fluorinated α-Al₂O₃(0001), with 10.2 F per nm²", "note": "[Al with 1 CH₃CN] → [vacancy] + AlF₃(CH₃CN). It starts from a rebuilt surface, 0.97 eV below the prepared one in r²SCAN+rVV10, in which the Al atom has moved 5.5 Å and has 3 F and 3 O as neighbours. With 1 CH₃CN, 1 of the surface's own F has gone to a new site, and that state's energy includes this, on which the methods can differ much. Its own record lists a doubt.", "r²SCAN+rVV10": 4.83, "HSE06-D3(BJ)": 4.75, "rev-vdW-DF2": 4.29, "RPBE": 2.98, "ωB97M-V": 4.69}, {"member": "fluorinated α-Al₂O₃(0001), with 15.3 F per nm²", "note": "[Al with 1 CH₃CN] → [vacancy] + AlF₃(CH₃CN). With 1 CH₃CN, the Al atom has moved 2.1 Å from its site, and is already partly removed. In r²SCAN+rVV10 the last CH₃CN's uptake costs energy. Only forms that hold it on this Al atom were counted, so that state may be a forced one, whose energy includes the cost of opening the site, or a lower form was missed. The bonds that tie the atom to the surface fall from 6 to 2. By a learned potential, the surface with 1 CH₃CN on its Al atom is metastable by about 1.3 eV. Its own record lists a doubt.", "r²SCAN+rVV10": 2.23, "HSE06-D3(BJ)": 2.07, "rev-vdW-DF2": 1.79, "RPBE": 0.42, "ωB97M-V": 2.19}, {"member": "fluorinated β-Ga₂O₃(010), with 11.6 F per nm²", "note": "[Ga with 1 CH₃CN] → [vacancy] + GaF₃(CH₃CN). In r²SCAN+rVV10 the vacancy can heal by 1.2 eV. The whole face can rebuild to a lower form.", "r²SCAN+rVV10": 5.25, "HSE06-D3(BJ)": 4.65, "rev-vdW-DF2": 4.23, "RPBE": 2.07, "ωB97M-V": 5.19}, {"member": "α-AlF₃(01-12) at its fivefold site", "note": "[Al with 1 CH₃CN] → [vacancy] + AlF₃(CH₃CN). In r²SCAN+rVV10 the vacancy can heal by 0.7 eV.", "r²SCAN+rVV10": 6.18, "HSE06-D3(BJ)": 5.67, "rev-vdW-DF2": 5.19, "RPBE": 3.24, "ωB97M-V": 5.98}, {"member": "α-AlF₃(01-12) at its sixfold site", "note": "[Al with 1 CH₃CN] → [vacancy] + AlF₃(CH₃CN). With 1 CH₃CN, 1 of the surface's own F has gone to a new site, and that state's energy includes this, on which the methods can differ much. By a learned potential, the surface with 1 CH₃CN on its Al atom is metastable by about 0.3 eV. In r²SCAN+rVV10 the vacancy can heal by 0.8 eV.", "r²SCAN+rVV10": 5.95, "HSE06-D3(BJ)": 5.4, "rev-vdW-DF2": 4.94, "RPBE": 2.93, "ωB97M-V": 5.71}, {"member": "α-AlF₃(01-12) with one added AlF₃ unit", "note": "[Al with 1 CH₃CN] → [vacancy] + AlF₃(CH₃CN). By a learned potential, the surface with 1 CH₃CN on its Al atom is metastable by about 0.8 eV.", "r²SCAN+rVV10": 3.17, "HSE06-D3(BJ)": 2.83, "rev-vdW-DF2": 2.63, "RPBE": 1.31, "ωB97M-V": 3.02}, {"member": "β-ZrF₄(100)", "note": "[Zr with 1 CH₃CN] → [vacancy] + ZrF₄(CH₃CN).", "r²SCAN+rVV10": 4.22, "HSE06-D3(BJ)": 3.83, "rev-vdW-DF2": 3.22, "RPBE": 0.74, "ωB97M-V": 4.27}, {"member": "β-ZrF₄(100) with one added ZrF₄ unit", "note": "[Zr with 1 CH₃CN] → [vacancy] + ZrF₄(CH₃CN). It starts from a rebuilt surface, 0.06 eV below the prepared one in r²SCAN+rVV10, in which the Zr atom has 6 F as neighbours. HSE06-D3(BJ), rev-vdW-DF2 and above all RPBE put the prepared surface below the rebuilt one, which shifts their values wherever only one side is rebuilt. With 1 CH₃CN, 1 of the surface's own F has gone to a new site, and that state's energy includes this, on which the methods can differ much.", "r²SCAN+rVV10": 2.67, "HSE06-D3(BJ)": 2.37, "rev-vdW-DF2": 2.04, "RPBE": 0.33, "ωB97M-V": 2.7}], "agreement": {"margin": 0.03, "all methods but RPBE": {"on_each_member's_sign": {"agree": 20, "disagree": 0}, "on_each_pair's_order": {"agree": 170, "disagree": 16, "too_close_to_tell": 4}}, "all methods": {"on_each_member's_sign": {"agree": 20, "disagree": 0}, "on_each_pair's_order": {"agree": 149, "disagree": 38, "too_close_to_tell": 3}}, "HSE06-D3(BJ) against r²SCAN+rVV10": {"on_each_member's_sign": {"agree": 20, "disagree": 0}, "on_each_pair's_order": {"agree": 178, "disagree": 7, "too_close_to_tell": 5}, "mean_difference": -0.318, "mean_absolute_difference_as_percent_of_the_mean_size": 8.2, "mean_absolute_difference_in_changes_between_members_as_percent_of_their_mean_size": 21.4}, "rev-vdW-DF2 against r²SCAN+rVV10": {"on_each_member's_sign": {"agree": 20, "disagree": 0}, "on_each_pair's_order": {"agree": 180, "disagree": 4, "too_close_to_tell": 6}, "mean_difference": -0.805, "mean_absolute_difference_as_percent_of_the_mean_size": 17.8, "mean_absolute_difference_in_changes_between_members_as_percent_of_their_mean_size": 20.6}, "ωB97M-V against r²SCAN+rVV10": {"on_each_member's_sign": {"agree": 20, "disagree": 0}, "on_each_pair's_order": {"agree": 180, "disagree": 6, "too_close_to_tell": 4}, "mean_difference": -0.076, "mean_absolute_difference_as_percent_of_the_mean_size": 3.0, "mean_absolute_difference_in_changes_between_members_as_percent_of_their_mean_size": 11.8}, "RPBE against r²SCAN+rVV10": {"on_each_member's_sign": {"agree": 20, "disagree": 0}, "on_each_pair's_order": {"agree": 155, "disagree": 31, "too_close_to_tell": 4}, "mean_difference": -2.55, "mean_absolute_difference_as_percent_of_the_mean_size": 56.4, "mean_absolute_difference_in_changes_between_members_as_percent_of_their_mean_size": 65.5}}}, {"quantity": "the energy of the whole removal from this site, in eV", "methods_and_checks": ["A model of a step in thermal atomic layer etching. Materials and reagents are varied systematically, so this pair needn't be a known or workable etch. Each value is the energy of its equation's right side less the left, so a large positive one is a very unfavourable step. What isn't in square brackets is a gas. Each gas is the one written molecule, though some would condense or form dimers, as those of Al and Ga do strongly. Plane-wave PAW DFT, with no zero-point terms. Learned potentials proposed the structures, r²SCAN+rVV10 converged them, and any other method is a single point on those. RPBE has no dispersion term, so can put a state that dispersion binds, as it does a large adsorbed molecule, far too high. This sort of step hasn't been checked against measurements on surfaces. With two or more ligands on the atom, one search alone can miss a far lower form. "], "members": [{"member": "GaF₃(01-12) at its fivefold site", "note": "[surface] + CH₃CN → [vacancy] + GaF₃(CH₃CN). In r²SCAN+rVV10 the vacancy can heal by 1.1 eV.", "r²SCAN+rVV10": 3.49, "HSE06-D3(BJ)": 3.03, "rev-vdW-DF2": 2.64, "RPBE": 1.41, "ωB97M-V": 3.35}, {"member": "HfF₄(100)", "note": "[surface] + CH₃CN → [vacancy] + HfF₄(CH₃CN).", "r²SCAN+rVV10": 2.79, "HSE06-D3(BJ)": 2.44, "rev-vdW-DF2": 1.95, "RPBE": 0.31, "ωB97M-V": 2.85}, {"member": "InF₃(01-12)", "note": "[surface] + CH₃CN → [vacancy] + InF₃(CH₃CN).", "r²SCAN+rVV10": 3.67, "HSE06-D3(BJ)": 3.27, "rev-vdW-DF2": 2.81, "RPBE": 1.66, "ωB97M-V": 3.52}, {"member": "LaF₃(0001)", "note": "[surface] + CH₃CN → [vacancy] + LaF₃(CH₃CN).", "r²SCAN+rVV10": 5.41, "HSE06-D3(BJ)": 4.96, "rev-vdW-DF2": 4.46, "RPBE": 2.31, "ωB97M-V": 5.58}, {"member": "LiF(100)", "note": "[surface] + CH₃CN → [vacancy] + LiF(CH₃CN).", "r²SCAN+rVV10": 3.35, "HSE06-D3(BJ)": 3.36, "rev-vdW-DF2": 2.96, "RPBE": 2.44, "ωB97M-V": 3.24}, {"member": "MgF₂(110)", "note": "[surface] + CH₃CN → [vacancy] + MgF₂(CH₃CN). In r²SCAN+rVV10 the vacancy can heal by 1.0 eV.", "r²SCAN+rVV10": 5.11, "HSE06-D3(BJ)": 4.89, "rev-vdW-DF2": 4.42, "RPBE": 3.5, "ωB97M-V": 4.92}, {"member": "ScF₃(100) at its fivefold site", "note": "[surface] + CH₃CN → [vacancy] + ScF₃(CH₃CN). In r²SCAN+rVV10 the vacancy can heal by 0.5 eV. Its own record lists a doubt.", "r²SCAN+rVV10": 3.74, "HSE06-D3(BJ)": 4.26, "rev-vdW-DF2": 3.55, "RPBE": 3.53, "ωB97M-V": 3.82}, {"member": "SnF₄(001)", "note": "[surface] + CH₃CN → [vacancy] + SnF₄(CH₃CN).", "r²SCAN+rVV10": 3.69, "HSE06-D3(BJ)": 3.26, "rev-vdW-DF2": 2.56, "RPBE": 1.0, "ωB97M-V": 3.5}, {"member": "ZnF₂(110)", "note": "[surface] + CH₃CN → [vacancy] + ZnF₂(CH₃CN). In r²SCAN+rVV10 the vacancy can heal by 0.7 eV.", "r²SCAN+rVV10": 3.34, "HSE06-D3(BJ)": 2.94, "rev-vdW-DF2": 2.54, "RPBE": 1.43, "ωB97M-V": 3.21}, {"member": "fluorinated monoclinic HfO₂(-111), with 18.3 F per nm²", "note": "[surface] + CH₃CN → [vacancy] + HfF₄(CH₃CN). It starts from a rebuilt surface, 1.19 eV below the prepared one in r²SCAN+rVV10, in which the Hf atom has already come out onto the surface, 6.3 Å from its site, and has 6 F as neighbours. An O and an F have also traded sites 8 Å from that atom, which gives 0.2 eV of that gain. The whole face can rebuild to a lower form. Its own record lists a doubt.", "r²SCAN+rVV10": 1.92, "HSE06-D3(BJ)": 1.8, "rev-vdW-DF2": 1.45, "RPBE": 0.53, "ωB97M-V": 2.03}, {"member": "fluorinated monoclinic ZrO₂(-111), with 18.0 F per nm²", "note": "[surface] + CH₃CN → [vacancy] + ZrF₄(CH₃CN). It starts from a rebuilt surface, 0.85 eV below the prepared one in r²SCAN+rVV10, in which the Zr atom has already come out onto the surface, 6.4 Å from its site, and has 6 F as neighbours. An O and an F have also traded sites 8 Å from that atom, which gives 0.2 eV of that gain. The whole face can rebuild to a lower form. Its own record lists a doubt.", "r²SCAN+rVV10": 1.85, "HSE06-D3(BJ)": 1.71, "rev-vdW-DF2": 1.39, "RPBE": 0.42, "ωB97M-V": 1.91}, {"member": "fluorinated rutile SnO₂(110), with 9.3 F per nm²", "note": "[surface] + CH₃CN → [vacancy] + SnF₄(CH₃CN). Its own record lists a doubt.", "r²SCAN+rVV10": 5.08, "HSE06-D3(BJ)": 4.96, "rev-vdW-DF2": 3.97, "RPBE": 2.2, "ωB97M-V": 5.18}, {"member": "fluorinated wurtzite ZnO(10-10), with 11.9 F per nm²", "note": "[surface] + CH₃CN → [vacancy] + ZnF₂(CH₃CN). Around the vacancy, 1 of the surface's own O has changed site. That state's energy includes this, on which the methods can differ much. The whole face can rebuild to a lower form.", "r²SCAN+rVV10": 2.07, "HSE06-D3(BJ)": 1.95, "rev-vdW-DF2": 1.66, "RPBE": 1.02, "ωB97M-V": 2.03}, {"member": "fluorinated α-Al₂O₃(0001), with 10.2 F per nm²", "note": "[surface] + CH₃CN → [vacancy] + AlF₃(CH₃CN). It starts from a rebuilt surface, 0.97 eV below the prepared one in r²SCAN+rVV10, in which the Al atom has moved 5.5 Å and has 3 F and 3 O as neighbours. Its own record lists a doubt.", "r²SCAN+rVV10": 2.96, "HSE06-D3(BJ)": 2.85, "rev-vdW-DF2": 2.54, "RPBE": 1.72, "ωB97M-V": 2.9}, {"member": "fluorinated α-Al₂O₃(0001), with 15.3 F per nm²", "note": "[surface] + CH₃CN → [vacancy] + AlF₃(CH₃CN). Its own record lists a doubt.", "r²SCAN+rVV10": 3.36, "HSE06-D3(BJ)": 3.17, "rev-vdW-DF2": 2.66, "RPBE": 1.31, "ωB97M-V": 3.27}, {"member": "fluorinated β-Ga₂O₃(010), with 11.6 F per nm²", "note": "[surface] + CH₃CN → [vacancy] + GaF₃(CH₃CN). In r²SCAN+rVV10 the vacancy can heal by 1.2 eV. The whole face can rebuild to a lower form.", "r²SCAN+rVV10": 3.7, "HSE06-D3(BJ)": 3.15, "rev-vdW-DF2": 2.89, "RPBE": 1.34, "ωB97M-V": 3.71}, {"member": "α-AlF₃(01-12) at its fivefold site", "note": "[surface] + CH₃CN → [vacancy] + AlF₃(CH₃CN). In r²SCAN+rVV10 the vacancy can heal by 0.7 eV.", "r²SCAN+rVV10": 4.2, "HSE06-D3(BJ)": 3.8, "rev-vdW-DF2": 3.41, "RPBE": 2.09, "ωB97M-V": 4.06}, {"member": "α-AlF₃(01-12) at its sixfold site", "note": "[surface] + CH₃CN → [vacancy] + AlF₃(CH₃CN). In r²SCAN+rVV10 the vacancy can heal by 0.8 eV.", "r²SCAN+rVV10": 4.26, "HSE06-D3(BJ)": 3.87, "rev-vdW-DF2": 3.47, "RPBE": 2.18, "ωB97M-V": 4.12}, {"member": "α-AlF₃(01-12) with one added AlF₃ unit", "note": "[surface] + CH₃CN → [vacancy] + AlF₃(CH₃CN).", "r²SCAN+rVV10": 2.02, "HSE06-D3(BJ)": 1.76, "rev-vdW-DF2": 1.5, "RPBE": 0.67, "ωB97M-V": 1.92}, {"member": "β-ZrF₄(100)", "note": "[surface] + CH₃CN → [vacancy] + ZrF₄(CH₃CN).", "r²SCAN+rVV10": 2.64, "HSE06-D3(BJ)": 2.35, "rev-vdW-DF2": 1.86, "RPBE": 0.18, "ωB97M-V": 2.7}, {"member": "β-ZrF₄(100) with one added ZrF₄ unit", "note": "[surface] + CH₃CN → [vacancy] + ZrF₄(CH₃CN). It starts from a rebuilt surface, 0.06 eV below the prepared one in r²SCAN+rVV10, in which the Zr atom has 6 F as neighbours. HSE06-D3(BJ), rev-vdW-DF2 and above all RPBE put the prepared surface below the rebuilt one, which shifts their values wherever only one side is rebuilt.", "r²SCAN+rVV10": 1.29, "HSE06-D3(BJ)": 0.78, "rev-vdW-DF2": 0.5, "RPBE": -1.34, "ωB97M-V": 1.33}], "agreement": {"margin": 0.03, "all methods but RPBE": {"on_each_member's_sign": {"agree": 21, "disagree": 0}, "on_each_pair's_order": {"agree": 186, "disagree": 13, "too_close_to_tell": 11}}, "all methods": {"on_each_member's_sign": {"agree": 20, "disagree": 1}, "on_each_pair's_order": {"agree": 161, "disagree": 38, "too_close_to_tell": 11}}, "HSE06-D3(BJ) against r²SCAN+rVV10": {"on_each_member's_sign": {"agree": 21, "disagree": 0}, "on_each_pair's_order": {"agree": 193, "disagree": 8, "too_close_to_tell": 9}, "mean_difference": -0.256, "mean_absolute_difference_as_percent_of_the_mean_size": 9.2, "mean_absolute_difference_in_changes_between_members_as_percent_of_their_mean_size": 19.0}, "rev-vdW-DF2 against r²SCAN+rVV10": {"on_each_member's_sign": {"agree": 21, "disagree": 0}, "on_each_pair's_order": {"agree": 191, "disagree": 8, "too_close_to_tell": 11}, "mean_difference": -0.702, "mean_absolute_difference_as_percent_of_the_mean_size": 21.1, "mean_absolute_difference_in_changes_between_members_as_percent_of_their_mean_size": 21.4}, "ωB97M-V against r²SCAN+rVV10": {"on_each_member's_sign": {"agree": 21, "disagree": 0}, "on_each_pair's_order": {"agree": 200, "disagree": 1, "too_close_to_tell": 9}, "mean_difference": -0.0376, "mean_absolute_difference_as_percent_of_the_mean_size": 3.1, "mean_absolute_difference_in_changes_between_members_as_percent_of_their_mean_size": 9.9}, "RPBE against r²SCAN+rVV10": {"on_each_member's_sign": {"agree": 20, "disagree": 1}, "on_each_pair's_order": {"agree": 166, "disagree": 32, "too_close_to_tell": 12}, "mean_difference": -1.91, "mean_absolute_difference_as_percent_of_the_mean_size": 57.2, "mean_absolute_difference_in_changes_between_members_as_percent_of_their_mean_size": 64.0}}}, {"quantity": "the energy of the whole removal from the bulk crystal, in eV", "methods_and_checks": ["A model of a step in thermal atomic layer etching. Materials and reagents are varied systematically, so this pair needn't be a known or workable etch. Each value is the energy of its equation's right side less the left, so a large positive one is a very unfavourable step. What isn't in square brackets is a gas. Each gas is the one written molecule, though some would condense or form dimers, as those of Al and Ga do strongly. Plane-wave PAW DFT, with no zero-point terms. Learned potentials proposed the structures, r²SCAN+rVV10 converged them, and any other method is a single point on those. RPBE has no dispersion term, so can put a state that dispersion binds, as it does a large adsorbed molecule, far too high. This sort of step hasn't been checked against measurements on surfaces. With two or more ligands on the atom, one search alone can miss a far lower form. "], "members": [{"member": "GaF₃(01-12) at its fivefold site", "note": "[Ga's share of the crystal] + CH₃CN → GaF₃(CH₃CN). It doesn't depend on the face.", "r²SCAN+rVV10": 1.66, "HSE06-D3(BJ)": 1.33, "rev-vdW-DF2": 1.12, "RPBE": 0.27, "ωB97M-V": 1.55}, {"member": "HfF₄(100)", "note": "[Hf's share of the crystal] + CH₃CN → HfF₄(CH₃CN). It doesn't depend on the face.", "r²SCAN+rVV10": 1.87, "HSE06-D3(BJ)": 1.59, "rev-vdW-DF2": 1.23, "RPBE": -0.01, "ωB97M-V": 1.94}, {"member": "InF₃(01-12)", "note": "[In's share of the crystal] + CH₃CN → InF₃(CH₃CN). It doesn't depend on the face.", "r²SCAN+rVV10": 2.48, "HSE06-D3(BJ)": 2.19, "rev-vdW-DF2": 1.9, "RPBE": 1.11, "ωB97M-V": 2.35}, {"member": "LaF₃(0001)", "note": "[La's share of the crystal] + CH₃CN → LaF₃(CH₃CN). It doesn't depend on the face.", "r²SCAN+rVV10": 3.68, "HSE06-D3(BJ)": 3.49, "rev-vdW-DF2": 3.07, "RPBE": 1.65, "ωB97M-V": 3.81}, {"member": "LiF(100)", "note": "[Li's share of the crystal] + CH₃CN → LiF(CH₃CN). It doesn't depend on the face.", "r²SCAN+rVV10": 2.19, "HSE06-D3(BJ)": 2.25, "rev-vdW-DF2": 1.9, "RPBE": 1.53, "ωB97M-V": 2.1}, {"member": "MgF₂(110)", "note": "[Mg's share of the crystal] + CH₃CN → MgF₂(CH₃CN). It doesn't depend on the face.", "r²SCAN+rVV10": 3.28, "HSE06-D3(BJ)": 3.17, "rev-vdW-DF2": 2.82, "RPBE": 2.17, "ωB97M-V": 3.14}, {"member": "ScF₃(100) at its fivefold site", "note": "[Sc's share of the crystal] + CH₃CN → ScF₃(CH₃CN). It doesn't depend on the face. Its own record lists a doubt.", "r²SCAN+rVV10": 2.46, "HSE06-D3(BJ)": 2.43, "rev-vdW-DF2": 2.04, "RPBE": 1.44, "ωB97M-V": 2.52}, {"member": "SnF₄(001)", "note": "[Sn's share of the crystal] + CH₃CN → SnF₄(CH₃CN). It doesn't depend on the face.", "r²SCAN+rVV10": 1.26, "HSE06-D3(BJ)": 0.96, "rev-vdW-DF2": 0.75, "RPBE": -0.17, "ωB97M-V": 1.16}, {"member": "ZnF₂(110)", "note": "[Zn's share of the crystal] + CH₃CN → ZnF₂(CH₃CN). It doesn't depend on the face.", "r²SCAN+rVV10": 2.16, "HSE06-D3(BJ)": 1.93, "rev-vdW-DF2": 1.62, "RPBE": 0.88, "ωB97M-V": 2.08}, {"member": "α-AlF₃(01-12) at its fivefold site", "note": "[Al's share of the crystal] + CH₃CN → AlF₃(CH₃CN). It doesn't depend on the face.", "r²SCAN+rVV10": 1.93, "HSE06-D3(BJ)": 1.7, "rev-vdW-DF2": 1.48, "RPBE": 0.67, "ωB97M-V": 1.85}, {"member": "α-AlF₃(01-12) at its sixfold site", "note": "[Al's share of the crystal] + CH₃CN → AlF₃(CH₃CN). It doesn't depend on the face.", "r²SCAN+rVV10": 1.93, "HSE06-D3(BJ)": 1.7, "rev-vdW-DF2": 1.48, "RPBE": 0.67, "ωB97M-V": 1.85}, {"member": "α-AlF₃(01-12) with one added AlF₃ unit", "note": "[Al's share of the crystal] + CH₃CN → AlF₃(CH₃CN). It doesn't depend on the face.", "r²SCAN+rVV10": 1.93, "HSE06-D3(BJ)": 1.7, "rev-vdW-DF2": 1.48, "RPBE": 0.67, "ωB97M-V": 1.85}, {"member": "β-ZrF₄(100)", "note": "[Zr's share of the crystal] + CH₃CN → ZrF₄(CH₃CN). It doesn't depend on the face.", "r²SCAN+rVV10": 1.78, "HSE06-D3(BJ)": 1.53, "rev-vdW-DF2": 1.18, "RPBE": -0.09, "ωB97M-V": 1.83}, {"member": "β-ZrF₄(100) with one added ZrF₄ unit", "note": "[Zr's share of the crystal] + CH₃CN → ZrF₄(CH₃CN). It doesn't depend on the face.", "r²SCAN+rVV10": 1.78, "HSE06-D3(BJ)": 1.53, "rev-vdW-DF2": 1.18, "RPBE": -0.09, "ωB97M-V": 1.83}], "agreement": {"margin": 0.03, "all methods but RPBE": {"on_each_member's_sign": {"agree": 14, "disagree": 0}, "on_each_pair's_order": {"agree": 75, "disagree": 4, "too_close_to_tell": 12}}, "all methods": {"on_each_member's_sign": {"agree": 10, "disagree": 3, "too_close_to_tell": 1}, "on_each_pair's_order": {"agree": 70, "disagree": 9, "too_close_to_tell": 12}}, "HSE06-D3(BJ) against r²SCAN+rVV10": {"on_each_member's_sign": {"agree": 14, "disagree": 0}, "on_each_pair's_order": {"agree": 84, "disagree": 1, "too_close_to_tell": 6}, "mean_difference": -0.206, "mean_absolute_difference_as_percent_of_the_mean_size": 9.9, "mean_absolute_difference_in_changes_between_members_as_percent_of_their_mean_size": 16.7}, "rev-vdW-DF2 against r²SCAN+rVV10": {"on_each_member's_sign": {"agree": 14, "disagree": 0}, "on_each_pair's_order": {"agree": 84, "disagree": 0, "too_close_to_tell": 7}, "mean_difference": -0.51, "mean_absolute_difference_as_percent_of_the_mean_size": 23.5, "mean_absolute_difference_in_changes_between_members_as_percent_of_their_mean_size": 15.9}, "ωB97M-V against r²SCAN+rVV10": {"on_each_member's_sign": {"agree": 14, "disagree": 0}, "on_each_pair's_order": {"agree": 76, "disagree": 3, "too_close_to_tell": 12}, "mean_difference": -0.0379, "mean_absolute_difference_as_percent_of_the_mean_size": 4.1, "mean_absolute_difference_in_changes_between_members_as_percent_of_their_mean_size": 14.4}, "RPBE against r²SCAN+rVV10": {"on_each_member's_sign": {"agree": 10, "disagree": 3, "too_close_to_tell": 1}, "on_each_pair's_order": {"agree": 79, "disagree": 6, "too_close_to_tell": 6}, "mean_difference": -1.41, "mean_absolute_difference_as_percent_of_the_mean_size": 64.8, "mean_absolute_difference_in_changes_between_members_as_percent_of_their_mean_size": 63.4}}}]}